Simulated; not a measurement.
{"what": "One Ar atom of 25 eV hits Si(100)-(2×1), with one Br on each dimer atom, along the normal, as an ion from a plasma would", "aimed_at": "a point 0.1 Å from the highest Si atom", "series": "Other records change one of the energy, the projectile, the angle, the aim and the surface.", "method": "Born–Oppenheimer dynamics on r²SCAN forces from plane-wave PAW DFT in VASP, at a cutoff of 400 eV, with the PAW files Si_GW, H_GW, Br_GW and Ar_GW, the Γ point, Gaussian smearing of 0.08 eV and no dipole correction. Our script moved the atoms by velocity Verlet, with a varying time step. The slab was relaxed in r²SCAN, to forces of 0.04 eV/Å, and starts at rest, with no thermal or zero-point motion. The Ar arrives as a neutral atom with 25 eV far from the surface, and stands for an ion that has been neutralised on its way in. The atoms at the slab's back are on weak springs, with friction and a mass of at least 16 daltons, so that they take up the shock as a deep solid would. Atoms over 6.1 Å to the side of the first contact have a weaker friction, which takes up what would have spread sideways, unless the projectile has touched them or they're off their sites. Spin-polarised states are tried as atoms come loose. They're also tried every 70 steps while a bond is broken. If a trial's state is lower, and the atom or group that gains the moment is loose, that gets the difference back as motion, having been pulled back by too high a state. Otherwise the difference is lost. Whatever comes clear of the slab is taken out of the cell, and its energy is corrected for the rest of its way by calculating it and the slab apart. The run ends 60 fs after the last atom had 1 eV or was on its way out, or at a limit of time or steps. It goes on for up to 510 fs after the hardest collision while a halogen, or a projectile heavier than He, is driven in and most of the energy is potential, since it may then rebound. If a bond has changed, an atom other than H is over 2 Å from its place, or the slab has gained or lost an atom, it's then relaxed with its back held, which is a sudden quench.", "surface": "The slab was cut from the bulk crystal, with 7 atomic layers and an H-capped back. The lowest 2 layers and their H are held. For this impact it was repeated sideways, to 2 times the area and thickened by 2.7 Å of its crystal. The cell is Si₁₄₄Br₁₆H₃₂, over 236 Å², and 13.7 Å thick. Here only 64 atoms count as its back, and the rest are free.", "known_errors": "This is one trajectory, and no yield or mean. The first collision changes smoothly with the aim and the energy, but what leaves and what damage stays can change wholly with a shift of a few tenths of an Å, as a real surface's vibrations would bring. The surface is undamaged, where one under a plasma is soon disordered. The electrons stay in their ground state, so an ion's neutralisation energy and any heating of the electrons are left out. The usual cells' sizes and frictions were tested with the learned potential NEP89 and a ZBL repulsion, on 780 impacts of Ar at 25 to 75 eV on 13 surfaces, against cells of about 800 to 1,500 atoms, which for the amorphous ones were wider but no deeper. The projectile's fate was the same in 97%, and the energy that it kept differed by a mean 0.4% of the impact's. Where either cell lost an atom off its top, both lost as many in about 70%. The counts of broken bonds differed by 28% of their mean. This sort of impact hasn't been checked against measurements.", "depths": "Depths count down from the host's top, which is the highest atom of its own elements in the slab at rest, outside any loose molecule, and are negative above that. Bonds are judged by distance.", "first_atoms_near_the_line_of_flight_in_r²SCAN": [{"atom": "Br", "depth_Å": -2.1, "off_the_line_by_Å": 0.77, "bonded_to": "1 Si", "its_shortest_bond_Å": 2.22, "Bader_charge_e": -0.65}, {"atom": "Si", "depth_Å": 0.01, "off_the_line_by_Å": 0.1, "bonded_to": "3 Si and 1 Br", "its_shortest_bond_Å": 2.22, "Bader_charge_e": 0.57}, {"atom": "Si", "depth_Å": 1.21, "off_the_line_by_Å": 1.95, "bonded_to": "4 Si", "its_shortest_bond_Å": 2.35}, {"atom": "Si", "depth_Å": 4.02, "off_the_line_by_Å": 1.17, "bonded_to": "4 Si", "its_shortest_bond_Å": 2.33}], "outcome_in_r²SCAN": "The Ar is reflected, and keeps 4.70 eV (18.8% of its energy). Nothing else leaves within 570 fs. Once relaxed, atoms of the slab that have moved by over 1 Å: 3 Si and 2 Br (the deepest began level with the host's top). The furthest move is 5.02 Å. Bonds between its remaining atoms that are broken: 3 Si–Si and 1 Si–Br. New ones: 3 Si–Br and 1 Si–Si (2.35 to 2.48 Å).", "the_trajectory_in_r²SCAN": {"fs": 570, "steps": 209, "the_projectile's_greatest_depth_Å": -3.12, "its_closest_approaches_Å": {"Br": 1.66, "Si": 3.28}, "what_came_clear": [{"what": "Ar", "through": "the top", "clear_after_fs": 114, "kinetic_energy_far_away_eV": 4.7, "degrees_from_the_normal": 28, "turned_by_degrees": 152, "cost_of_the_rest_of_its_way_when_taken_out_eV": 0.01}], "greatest_kinetic_energy_of_one_of_the_slab's_atoms_eV": {"Si": {"in_the_trajectory": 1.33, "from_a_head-on_collision_of_two_free_atoms": 24.24}, "Br": {"in_the_trajectory": 13.14, "from_a_head-on_collision_of_two_free_atoms": 22.22}}, "where_the_energy_is_at_the_end_eV": {"the_motion_of_all_that_left": 4.7, "the_motion_of_all_that_stayed": 4.38, "potential_energy": 9.62, "taken_up_by_friction": 6.52, "lost_by_the_total's_error": -0.22}, "some_steps": {"columns": ["fs", "the projectile's depth, Å", "its kinetic energy, eV", "its nearest atom, Å", "the slab's kinetic energy, eV", "the potential energy, eV"], "rows": [[1.2, -5.87, 25.02, "Br 3.85", 0.0, -0.01], [7.1, -5.22, 24.97, "Br 3.22", 0.0, 0.04], [13.0, -4.57, 24.28, "Br 2.60", 0.0, 0.73], [19.2, -3.93, 19.84, "Br 2.01", 0.15, 5.05], [26.9, -3.33, 6.71, "Br 1.66", 3.9, 14.56], [28.7, -3.25, 5.54, "Br 1.69", 6.01, 13.59], [39.3, -3.12, 8.07, "Br 2.52", 13.77, 3.21], [50.3, -3.17, 4.91, "Br 2.13", 14.77, 5.43], [67.0, -3.61, 4.07, "Br 2.49", 16.95, 4.07], [81.9, -4.21, 4.69, "Br 3.38", 15.7, 4.71], [95.2, -4.77, 4.72, "Br 3.96", 13.09, 7.3], [108.8, -5.35, 4.71, "Br 4.17", 10.79, 9.59], [150.3, null, null, null, 8.54, 11.54], [570.3, null, null, null, 4.38, 9.62]]}}, "the_hardest_collision": {"about": "The step with the greatest force on the projectile, before anything had left. Its potential energy counts from the slab at rest and the projectile far away, and is a single point in each method on r²SCAN's structures. ", "fs": 26.9, "depth_Å": -3.33, "nearest_atom": "Br", "distance_Å": 1.66, "r²SCAN_force_eV_per_Å": 38.7, "the_projectile's_kinetic_energy_eV": 6.71, "potential_energy_eV": {"r²SCAN": 14.56, "r²SCAN+rVV10": 14.43, "PBEsol": 13.66, "RPBE": 14.67}, "the_methods'_spread": "1.01 eV, which is 4% of the impact's energy"}, "afterwards": {"about": "The slab was relaxed in r²SCAN to forces of 0.02 eV/Å, which can leave a few tenths of an eV of strain. The lasting energy is that of this slab, and of each atom or group that was taken out, relaxed and at rest, over the untouched slab's and the free projectile's. The other methods' are single points on r²SCAN's structures. One k-point couples the damage to its periodic images, so each method's value includes +0.25 eV, by which a shifted 2×2 mesh changes r²SCAN's on the same structures.", "lasting_energy_eV (negative is downhill)": {"r²SCAN": 4.17, "r²SCAN+rVV10": 4.04, "PBEsol": 3.49, "RPBE": 4.15}, "methods_on_its_sign": "they agree", "starting_places_with_no_like_atom_within_1_Å": "3 Si and 2 Br", "the_furthest_moves_of_over_1_Å": ["Br from -0.61 0.48 2.10 to -4.59 3.09 0.50", "Br from -3.31 3.18 2.10 to -1.42 1.84 1.59", "Si from -3.82 3.69 0.00 to -2.43 4.03 1.10", "Si from 1.61 -1.74 0.00 to 2.64 -2.76 0.00", "Si from 5.34 -5.47 -0.01 to 4.36 -4.51 0.00"]}, "starting_structure": {"about": "36 atoms at and beneath the first contact, relaxed in r²SCAN. All places are in Cartesian Å, with x and y from the aim, and z from the host's top. The line of flight crosses x = y = 0 at z = -0.01.", "cell": [[10.872, 10.872, 0.0], [-10.872, 10.872, 0.0], [0.0, 0.0, 27.7]], "r²SCAN_gap_on_these_k-points_eV": 1.2, "atoms": ["Br -0.61 0.48 2.10", "Br 2.13 -2.26 2.10", "Br 2.12 3.19 2.10", "Br -3.32 -2.24 2.10", "Br -3.31 3.18 2.10", "Br 4.85 0.46 2.10", "Br -0.59 -4.98 2.10", "Si -0.09 -0.03 -0.01", "Si 1.61 -1.74 0.00", "Si 2.62 2.68 -0.01", "Si -2.81 -2.75 -0.01", "Si 4.33 0.98 0.00", "Si -1.10 -4.46 0.00", "Si -3.82 3.69 0.00", "Si 3.41 -0.82 -1.20", "Si 0.69 -3.54 -1.20", "Si -2.02 4.61 -1.20", "Si -4.74 1.90 -1.20", "Si 0.83 1.76 -1.21", "Si -1.89 -0.96 -1.21", "Si 3.55 4.48 -1.21", "Si -4.61 -3.67 -1.21", "Si -0.60 3.19 -2.45", "Si -3.32 0.47 -2.45", "Si 4.84 -2.25 -2.45", "Si 2.12 -4.96 -2.45", "Si 2.12 0.47 -2.69", "Si -0.59 -2.25 -2.69", "Si -1.96 1.83 -3.84", "Si 0.76 4.55 -3.84", "Si -4.67 -0.89 -3.84", "Si 3.48 1.83 -4.02", "Si -1.95 -3.61 -4.02", "Si 0.76 -0.89 -4.02", "Si -0.62 0.49 -5.29", "Si 2.15 -2.28 -5.29"]}, "run_times": ["r²SCAN relaxation in VASP (192 atoms): 1,240 s on 32 vCPUs (AMD EPYC).", "single points of a free atom or molecule in VASP, in several spin states (r²SCAN) (1 atoms): 32 s on 16 vCPUs (AMD EPYC).", "a leg of a r²SCAN trajectory in VASP, 4 runs (193 atoms): 3,819 to 7,786 s each on 32 vCPUs (AMD EPYC, Intel Xeon).", "single points in VASP (r²SCAN, r²SCAN+rVV10, PBEsol, RPBE), 3 runs (192 to 193 atoms): 462 to 933 s each on 32 vCPUs (AMD EPYC, Intel Xeon).", "single points of a free atom or molecule in VASP, in several spin states (r²SCAN, r²SCAN+rVV10, PBEsol, RPBE) (1 atoms): 54 s on 16 vCPUs (AMD EPYC).", "r²SCAN relaxation in VASP, after an impact (192 atoms): 2,374 s on 32 vCPUs (AMD EPYC).", "single point in VASP (r²SCAN), 2 runs (192 atoms): 621 to 709 s each on 32 vCPUs (AMD EPYC, Intel Xeon).", "r²SCAN single point in VASP, with Bader's charges by critic2 (192 atoms): 284 s on 32 vCPUs (AMD EPYC)."]}